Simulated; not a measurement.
{"title": "A molecule parts over two of the surface's atoms (the etchant: HCl; the proton's relay: none; the surface: bare rutile SnO₂(110); the earlier steps: 3 × HCl on one Sn; the atoms to which its halves are drawn: Sn and O)", "sort": "a molecule parts over two of the surface's atoms", "series": [{"series": "A molecule parts over two of the surface's atoms (the etchant: HCl; the proton's relay: none; the earlier steps: 3 × HCl on one cation; the atoms to which its halves are drawn: a cation and O)", "what_changes": "the surface and its site", "here": "bare rutile SnO₂(110); Sn and O"}, {"series": "A molecule parts over two of the surface's atoms (the etchant: HCl; the proton's relay: none; the surface: bare rutile SnO₂(110); the atoms to which its halves are drawn: Sn and O; the earlier steps' gas: HCl)", "what_changes": "the number of earlier steps on that atom", "here": "3"}, {"series": "A molecule parts over two of the surface's atoms (the etchant: HX; the proton's relay: none; the surface: bare rutile SnO₂(110); the earlier steps: 3 × HX on one Sn; the atoms to which its halves are drawn: Sn and O)", "what_changes": "the halogen X", "here": "Cl"}], "method": "The structures were to be converged with r²SCAN+rVV10 on a slab, in VASP 6.6.1, after any search for them with a learned potential.", "no_result": "The step wasn't searched, since the product of the earlier step *SnCl₂ + *O + HCl(g) → *SnCl₂–Cl + *O–H rearranged as it relaxed. ", "run_times": ["search for the lowest product with the learned potential PET-MAD and D3(BJ), 5 runs (146 to 150 atoms): 284 to 677 s each on 16 vCPUs (AMD EPYC).", "r²SCAN+rVV10 relaxation in VASP, with the learned potential PET-MAD choosing the steps (144 atoms): 1,544 s on 16 vCPUs (AMD EPYC).", "r²SCAN+rVV10 single point in VASP, after a rough start in RPBE, 10 runs (144 to 150 atoms): 428 to 1,432 s each on 32 vCPUs (AMD EPYC).", "r²SCAN+rVV10 relaxation of a molecule in VASP, with the learned potential PET-MAD choosing the steps (2 atoms): 57 s on 8 vCPUs (AMD EPYC).", "r²SCAN+rVV10 single point of a molecule in VASP, after a rough start in RPBE (2 atoms): 91 s on 8 vCPUs (AMD EPYC).", "r²SCAN+rVV10 relaxation in VASP, with the learned potential PET-MAD choosing the steps, 9 runs (146 to 150 atoms): 540 to 1,189 s each on 32 vCPUs (AMD EPYC, Intel Xeon)."]}